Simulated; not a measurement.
{"what": "the Ga 2p XPS line, atom by atom", "series": ["the Ga 2p line in this stack, by the atom's bonds and depth, with typical atoms of the commonest and the most unlike bondings", "the core lines of Al₀.₂₅Ga₀.₇₅N on GaN(0001) and of stacks of the same bonding, by the barrier's share of Al", "the Ga 2p line of a film, from that of the GaN beside it, by the film"], "stack": "Al₀.₅Ga₀.₅N on GaN(0001)", "model": "The clean cell has 320 atoms and is 12.7 × 11.0 Å in the plane. It repeats 13 Å of GaN and 13 Å of Al₀.₅Ga₀.₅N, with no vacuum. The cell is a coherent (0001) superlattice of 13 Å of GaN and 13 Å of Al₀.₅Ga₀.₅N, with GaN's r²SCAN lattice constant in the plane (a = 3.184 Å). The Al₀.₅Ga₀.₅N is stretched by 1.3%. An alloy is ordered, so that each site's four neighbours have their sublattice's mean composition, and its band edges differ somewhat from a random one's. The stack has no carriers to screen its interfaces' polarisation charges, so each layer has a field, and there is no electron gas. It was built from the ideal lattices, and r²SCAN relaxed its atoms and its period.", "method": "XPS binding energies by ΔSCF in VASP 6.6.1, with plane waves to 420 eV and PAW potentials, in the screened hybrid HSE06, the meta-GGA r²SCAN and the GGA PBEsol, each self-consistent. A binding energy is the total energy with one core electron taken from one atom, less the ground state's, with the atoms held. The valence electrons relax about the hole. The hole is spherical and has no spin, and the other core electrons are frozen, so there are no multiplets, spin–orbit splittings, satellites or widths. The structures were relaxed beforehand in our DFT code's HSE06. The runs have the one k-point (¼, ¼, ¼). The electron leaves the cell, and the hole's periodic images are removed by this study's own solution of Komsa and Pasquarello's model, with the layers' calculated optical permittivities. That leaves a lone hole at its nearest interface, with the thick layer on each side going on for ever, and with any layer of under 8.5 Å between them as it is. No layer has free carriers. The PAW files are Al_GW, Ga_d and N. VASP's warning from BRMIX comes once, as a charged cell's run starts from neutral atoms' densities, and is harmless there. Where mixing didn't settle, a run went on by direct minimisation, and any error from FEXCP is that first try's.", "known_errors": "Against measurements, this study's HSE06 values (r²SCAN's at metals) were off on average by 0.32 eV (28.4%) in 55 shifts of atoms at interfaces or defects (with the right sign in 50 of the 51 of 0.3 eV or more), 0.33 eV (12.1%) in 16 shifts between layers (with the right sign in 16 of the 16 of 0.3 eV or more) and 0.42 eV (42% of a typical shift of 1 eV) in 38 lines counted from another element's or from a metal's Fermi level. Our marks are 25% with nine right signs in ten for each of the first two groups, and 0.5 eV for the third. By those, the first misses. Without GeO₂'s values, whose miss led us to change Ge's PAW file, the first group was 0.29 eV (26.6%) off, and the first misses. 49 more measured values have no calculated one. A measured peak's assignment to a bonding is itself often inferred, and some were measured on another shell, as Ga's and Ge's 3d. Of the shifts in the first two groups, Ga's 6 were 0.39 eV (55%) off, too small. As a test of the frozen core, HSE06's shifts between gas molecules were set against all-electron ΔSCF in PySCF: Ga 2p was, on average over 2 shifts, 0.08 eV (5%) too large. In r²SCAN, a cell of twice the area moved six shifts in three clean stacks by up to 0.04 eV (4% of a shift of 1 eV), and a 4 × 4 mesh of k-points by up to 0.01. A shift between two layers includes this model's interface dipole. Its error can only be judged from the band offsets, which have the functional's own error too.", "conventions": "A shift is positive where the binding energy is higher, and counts from a layer's mean line in the clean stack: Ga 2p from that of the GaN. A mean line is that of the layer's regular inner atoms, with their mean initial state and the mean screening of up to three of them. A shift's initial-state part is that of the core's Kohn–Sham level in the ground state, and its final-state part is the rest, which comes from how the hole is screened. Each binding energy is calculated as a difference from the same line in a gas. A shift uses no measured value. The valence edge of GaN is its bulk's, at the layer's middle in the clean stack, in each functional's own bands, and a crystal's includes spin–orbit coupling. Its distance from this cell's last filled level is our DFT code's, with r²SCAN's for PBEsol. A measurement from the Fermi level is higher by that level's height over the edge. An IAO charge is an atom's charge in our DFT code's intrinsic atomic orbitals, in HSE06, without the hole. Atoms keep their numbers in the clean stack. A depth counts from the plane that divides two layers, which an interface's own atoms can lie on either side of. Interface 1 is the Ga face, (0001), of GaN under Al₀.₅Ga₀.₅N. Interface 2 is the N face, (000-1), of GaN against Al₀.₅Ga₀.₅N.", "mean_lines": [{"line": "Ga 2p", "layer": "GaN", "inner_atoms": 48, "of_which_a_hole_counts_in_the_mean": 1, "shift_eV": "the zero", "Ga 2p binding energy from the valence edge of GaN, less that of gaseous GaCl₃ from the vacuum, eV": {"HSE06": -11.12, "r²SCAN": -10.55, "PBEsol": -10.23}, "standard_deviation_of_their_initial_state_shifts_in_PBEsol_eV": 0.04, "slope_of_the_layer's_initial_state_shifts_along_z_in_PBEsol_eV_per_nm": 0.18, "part of the line that is screening by the other layers, in the continuum model, eV": 0.01}, {"line": "Ga 2p", "layer": "Al₀.₅Ga₀.₅N", "inner_atoms": 24, "of_which_a_hole_counts_in_the_mean": 1, "shift_eV": {"HSE06": 0.18, "r²SCAN": 0.2, "PBEsol": 0.19}, "Ga 2p binding energy from the valence edge of GaN, less that of gaseous GaCl₃ from the vacuum, eV": {"HSE06": -10.94, "r²SCAN": -10.35, "PBEsol": -10.04}, "standard_deviation_of_their_initial_state_shifts_in_PBEsol_eV": 0.04, "slope_of_the_layer's_initial_state_shifts_along_z_in_PBEsol_eV_per_nm": -0.2, "part of the line that is screening by the other layers, in the continuum model, eV": -0.01}], "atoms_with_a_hole": [{"atom": "Ga92", "place": "6.2 Å into the GaN from interface 1", "bonds_angstrom": {"N72": 1.944, "N79": 1.944, "N68": 1.944, "N108": 1.958}, "iao_charge": 0.85, "Ga 2p shift, eV": {"HSE06": -0.01, "r²SCAN": 0.0, "PBEsol": 0.0}, "parts_of_PBEsol's_shift_eV": {"initial_state": 0.0, "final_state": 0.0}}, {"atom": "Ga159", "place": "1.0 Å into the GaN from interface 1", "bonds_angstrom": {"N131": 1.945, "N134": 1.945, "N140": 1.945, "N175": 1.968}, "iao_charge": 0.85, "Ga 2p shift, eV": {"HSE06": 0.13, "r²SCAN": 0.14, "PBEsol": 0.13}, "parts_of_PBEsol's_shift_eV": {"initial_state": 0.12, "final_state": 0.01}}, {"atom": "Ga255", "place": "6.0 Å into the Al₀.₅Ga₀.₅N from interface 2", "bonds_angstrom": {"N227": 1.96, "N229": 1.96, "N271": 1.962, "N236": 1.968}, "iao_charge": 0.84, "Ga 2p shift, eV": {"HSE06": 0.19, "r²SCAN": 0.2, "PBEsol": 0.19}, "parts_of_PBEsol's_shift_eV": {"initial_state": 0.13, "final_state": 0.06}}, {"atom": "Ga319", "place": "1.0 Å into the Al₀.₅Ga₀.₅N from interface 2", "bonds_angstrom": {"N15": 1.952, "N291": 1.959, "N293": 1.959, "N300": 1.967}, "iao_charge": 0.85, "Ga 2p shift, eV": {"HSE06": 0.04, "r²SCAN": 0.06, "PBEsol": 0.06}, "parts_of_PBEsol's_shift_eV": {"initial_state": 0.01, "final_state": 0.05}}], "agreement_of_the_functionals_on_those_shifts": {"margin": 0.1, "all methods": {"on_each_atom's_sign": {"agree": 2, "disagree": 0, "too_close_to_tell": 2}, "on_each_pair's_order": {"agree": 3, "disagree": 0, "too_close_to_tell": 3}}, "r²SCAN against HSE06": {"on_each_atom's_sign": {"agree": 2, "disagree": 0, "too_close_to_tell": 2}, "on_each_pair's_order": {"agree": 3, "disagree": 0, "too_close_to_tell": 3}, "mean_difference": 0.0125, "mean_absolute_difference_as_percent_of_the_mean_size": null, "mean_absolute_difference_in_changes_between_atoms_as_percent_of_their_mean_size": 4.3}, "PBEsol against HSE06": {"on_each_atom's_sign": {"agree": 2, "disagree": 0, "too_close_to_tell": 2}, "on_each_pair's_order": {"agree": 3, "disagree": 0, "too_close_to_tell": 3}, "mean_difference": 0.0075, "mean_absolute_difference_as_percent_of_the_mean_size": null, "mean_absolute_difference_in_changes_between_atoms_as_percent_of_their_mean_size": 10.1}}, "PBEsol's initial-state shifts of all the Ga atoms, with no hole": [{"layer": "GaN", "bonded_to": "four N", "atoms": 80, "mean_eV": 0.0, "range_eV": [-0.09, 0.12]}, {"layer": "Al₀.₅Ga₀.₅N", "bonded_to": "four N", "atoms": 40, "mean_eV": 0.11, "range_eV": [0.01, 0.2]}], "median minutes for one hole on 32 CPUs, with each functional starting from the last one's orbitals": {"PBEsol": 16.4, "r²SCAN": 7.4, "HSE06": 112.8}, "run_times": ["single points of the ground state in VASP, in PBEsol, then r²SCAN, then HSE06 (320 atoms): 10,217 s on 32 vCPUs (AMD EPYC).", "single points with a core hole in VASP, in PBEsol, then r²SCAN, then HSE06, 4 runs (320 atoms): 7,422 to 9,651 s each on 32 vCPUs (AMD EPYC)."]}